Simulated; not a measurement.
{"series": "N replaced by 3 X (5.2 per nm², or 1/2 for each (1×1) cell of the unreconstructed face), on bare NbN(100)", "what_changes": "the halogen X", "about": "These values are gathered from the members' own records, and the series may have further members that aren't given here. A pair of members is compared in the methods that have both. The methods disagree on it if two put it in opposite orders, each by more than any stated margin, and it's otherwise too close to tell if one is within that margin. Signs are counted likewise. A percentage is null where the mean size is within the margin. Agreement between methods doesn't show that they're right.", "quantities": [{"quantity": "the mean energy of N(surface) + 3 HX(g) → 3 X(surface) + NH₃(g), in eV", "methods_and_checks": ["r²SCAN+rVV10, on the lowest structures that a search on learned potentials and DFT's relaxations found. A mean or a change counts from the starting surface. RPBE and rev-vdW-DF2 are single points on the r²SCAN+rVV10 structures and lattice, and of those only rev-vdW-DF2 has dispersion. The cell keeps the untreated lattice, so a modified layer can be strained. Energies have no zero-point, thermal or spin–orbit terms, and none is a barrier. These values haven't been checked against measurements."], "members": [{"member": "F", "note": "Back bonds broken in the cell, besides those of the atoms that were exchanged: 6. Added atoms that lie beneath a neighbour: 0. Atoms other than H, N, O, S and halogens that lie over 1.2 Å from the starting places that they best match: 2 Nb (up to 3.0 Å; 2 lifted by over 1.5 Å, and at most 2.2). Its own record lists a doubt.", "r²SCAN+rVV10": -3.23, "RPBE": -2.5, "rev-vdW-DF2": -2.63}, {"member": "Cl", "note": "Back bonds broken in the cell, besides those of the atoms that were exchanged: 4. Added atoms that lie beneath a neighbour: 0. Atoms other than H, N, O, S and halogens that lie over 1.2 Å from the starting places that they best match: 4 Nb (up to 3.5 Å; 4 lifted by over 1.5 Å, and at most 2.4). Its own record lists a doubt.", "r²SCAN+rVV10": -2.49, "RPBE": -1.12, "rev-vdW-DF2": -2.1}], "agreement": {"margin": 0.03, "all methods": {"on_each_member's_sign": {"agree": 2, "disagree": 0}, "on_each_pair's_order": {"agree": 1, "disagree": 0}}, "RPBE against r²SCAN+rVV10": {"on_each_member's_sign": {"agree": 2, "disagree": 0}, "on_each_pair's_order": {"agree": 1, "disagree": 0}, "mean_difference": 1.05, "mean_absolute_difference_as_percent_of_the_mean_size": 36.7, "mean_absolute_difference_in_changes_between_members_as_percent_of_their_mean_size": 86.5}, "rev-vdW-DF2 against r²SCAN+rVV10": {"on_each_member's_sign": {"agree": 2, "disagree": 0}, "on_each_pair's_order": {"agree": 1, "disagree": 0}, "mean_difference": 0.495, "mean_absolute_difference_as_percent_of_the_mean_size": 17.3, "mean_absolute_difference_in_changes_between_members_as_percent_of_their_mean_size": 28.4}}}, {"quantity": "the change of the work function, in eV", "methods_and_checks": ["r²SCAN+rVV10, on the lowest structures that a search on learned potentials and DFT's relaxations found. A mean or a change counts from the starting surface. RPBE and rev-vdW-DF2 are single points on the r²SCAN+rVV10 structures and lattice, and of those only rev-vdW-DF2 has dispersion. The cell keeps the untreated lattice, so a modified layer can be strained. Energies have no zero-point, thermal or spin–orbit terms, and none is a barrier. These values haven't been checked against measurements. A rebuilt layer's shift of levels depends on the structure that its search ended in, which all the methods share. In 76 such layers a second search moved it by a mean 22% (0.24 eV) in r²SCAN+rVV10, and by up to 2 eV, with a change of sign. It moved 78 plain overlayers' shifts by a mean 4%, and seven of those by 0.05 to 0.5 eV."], "members": [{"member": "F", "note": "Its own record lists a doubt.", "r²SCAN+rVV10": 2.76, "RPBE": 2.72, "rev-vdW-DF2": 2.5}, {"member": "Cl", "note": "Its own record lists a doubt.", "r²SCAN+rVV10": 2.33, "RPBE": 2.27, "rev-vdW-DF2": 1.99}], "agreement": {"margin": 0.03, "all methods": {"on_each_member's_sign": {"agree": 2, "disagree": 0}, "on_each_pair's_order": {"agree": 1, "disagree": 0}}, "RPBE against r²SCAN+rVV10": {"on_each_member's_sign": {"agree": 2, "disagree": 0}, "on_each_pair's_order": {"agree": 1, "disagree": 0}, "mean_difference": -0.05, "mean_absolute_difference_as_percent_of_the_mean_size": 2.0, "mean_absolute_difference_in_changes_between_members_as_percent_of_their_mean_size": 4.7}, "rev-vdW-DF2 against r²SCAN+rVV10": {"on_each_member's_sign": {"agree": 2, "disagree": 0}, "on_each_pair's_order": {"agree": 1, "disagree": 0}, "mean_difference": -0.3, "mean_absolute_difference_as_percent_of_the_mean_size": 11.8, "mean_absolute_difference_in_changes_between_members_as_percent_of_their_mean_size": 18.6}}}, {"quantity": "the energy to take off NbX₅(g), in eV", "methods_and_checks": ["r²SCAN+rVV10. Each value is one local removal from the lowest structure that a search found, with ligands from within 5 Å. What stays behind was only relaxed, so a value is an upper bound, and can jump by several eV between members with the atom that was within reach and how well its hole heals. All the methods share those structures, so their agreement doesn't make such a jump a trend in etching. None has been checked against a measurement. RPBE and rev-vdW-DF2 are single points on the r²SCAN+rVV10 structures and lattice, and of those only rev-vdW-DF2 has dispersion. The cell keeps the untreated lattice, so a modified layer can be strained. Energies have no zero-point, thermal or spin–orbit terms, and none is a barrier."], "members": [{"member": "F", "note": "Bonds cut: 1 Nb–N and 3 Nb–F. It had 5 of its 5 ligands already. Its own record lists a doubt.", "r²SCAN+rVV10": 3.96, "RPBE": 1.85, "rev-vdW-DF2": 3.37}, {"member": "Cl", "note": "Bonds cut: 1 Nb–N and 8 Nb–Cl. It had 2 of its 5 ligands, but by the net change it left 1 of those behind, and took 4 from other atoms. Its own record lists a doubt.", "r²SCAN+rVV10": 4.44, "RPBE": 0.45, "rev-vdW-DF2": 4.11}], "agreement": {"margin": 0.03, "all methods": {"on_each_member's_sign": {"agree": 2, "disagree": 0}, "on_each_pair's_order": {"agree": 0, "disagree": 1}}, "RPBE against r²SCAN+rVV10": {"on_each_member's_sign": {"agree": 2, "disagree": 0}, "on_each_pair's_order": {"agree": 0, "disagree": 1}, "mean_difference": -3.05, "mean_absolute_difference_as_percent_of_the_mean_size": 72.6, "mean_absolute_difference_in_changes_between_members_as_percent_of_their_mean_size": 391.7}, "rev-vdW-DF2 against r²SCAN+rVV10": {"on_each_member's_sign": {"agree": 2, "disagree": 0}, "on_each_pair's_order": {"agree": 1, "disagree": 0}, "mean_difference": -0.46, "mean_absolute_difference_as_percent_of_the_mean_size": 11.0, "mean_absolute_difference_in_changes_between_members_as_percent_of_their_mean_size": 54.2}}}]}